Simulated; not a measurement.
{"formula": "TlBa7(BO3)6", "space_group": "R-3", "property": "Bader charges", "method": {"name": "r²SCAN, with Bader's analysis of the density", "program": "our DFT code", "known_error": "In our tests on over 100 crystals, our DFT code's and VASP's mean charges of an element differed by 0.01 e in the median, and by about 0.3 e at most, in perchlorates, where our DFT code's match a calculation with all the electrons."}, "notes": ["Sites are numbered by element in the order of the structure's list, and are given only where an element's atoms differ by 0.05 e or more.", "A Bader charge is not an oxidation state: in a salt it's usually smaller, and in an alloy it also counts how the atoms share the space.", "Our own script averages the atoms' charges, and gives any maximum of the density on a bond between two like atoms of a non-metal or metalloid to those atoms.", "Electrons between the atoms, as in an electride, count as an atom's unless the density has a maximum there.", "The values leave out spin–orbit coupling.", "The remaining notes are on the crystal's structure and ground state.", "Without a U, r²SCAN can turn an insulating oxide or halide with moments into a metal.", "r²SCAN can give a metal moments that are too large, or that the real one lacks, and can choose the wrong order."], "caution": "The crystal's structure or ground state is in some doubt; see the notes after the results.", "values": {"mean_charges_e": {"Tl": 1.65, "Ba": 1.64, "B": 2.39, "O": -1.52}, "charges_of_unlike_sites_e": {"O1": -1.55, "O2": -1.47, "O3": -1.56}, "mean_basin_volumes_Å3": {"Tl": 15.9, "Ba": 24.1, "B": 1.7, "O": 16.2}}, "structure": {"cell": {"a": 13.148, "c": 9.734}, "sites": [["Tl", "3a", 0, 0, 0], ["Ba", "3b", 0, 0, 0.5], ["Ba", "18f", 0.0405, 0.4664, 0.8038], ["B", "18f", 0.0576, 0.1976, 0.7487], ["O", "18f", 0.0033, 0.2535, 0.6924], ["O", "18f", 0.0393, 0.1682, 0.8882], ["O", "18f", 0.0429, 0.8682, 0.6732]], "relaxed_in": "r²SCAN", "starting_structure": "a guess, made by putting other elements into another crystal's structure, and relaxing or resizing it with learned potentials"}, "ground_state": {"method": "r²SCAN", "program": "our DFT code", "energy_above_hull_meV_per_atom": 7, "magnetic_order": "ferromagnetic", "kind_of_order_is_decided_in_this_method": false}, "notes_on_the_results": {"notes": ["The remaining notes are on the crystal's structure and ground state.", "The magnetic order is undecided, since the lowest states are too close to rank with confidence.", "The ground state's Fermi level lies less than 0.1 eV below a gap of about 2.8 eV, with 1 hole between them for every 32 atoms. A functional without exact exchange, or a high symmetry, can spread out a carrier that the real crystal traps."]}, "run_times": {"this_property": ["Our DFT code, r²SCAN single point with Bader charges (32 atoms, 6×6×6 k-mesh, spin-polarised): 2.0 min on 16 vCPUs (Intel Xeon)."]}}